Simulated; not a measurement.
{"formula": "Hf3Ti2Sn3", "space_group": "P6_3/mcm", "property": "plasma frequency and Fermi velocity", "method": {"name": "r²SCAN", "program": "The DFT code and BoltzTraP2 26.3.1", "known_error": "In our tests on 28 metals, its plasma frequencies missed the measured ones by 13% in the median and were mostly too high, most of all in the magnets Fe and FeSn, at 1.7 and 2.6 times the measured."}, "notes": ["BoltzTraP2 interpolated the bands from 70 irreducible k-points. The sums over the Fermi surface are at 300 K, without spin–orbit coupling. The plasma frequency is Drude's, unscreened. All electrons are taken to have one mean free path λ, which isn't calculated. Correlations that make electrons heavier are left out."], "values": {"plasma_frequency_eV": 2.27, "rms_fermi_velocity_1e5_m_per_s": 2.82, "resistivity_times_mean_free_path_1e-16_ohm_m2": 28.7, "lowest_plasma_frequency_eV": 1.99, "highest_plasma_frequency_eV": 2.75, "resistivity_times_mean_free_path_along_best_axis_1e-16_ohm_m2": 21.1, "resistivity_times_mean_free_path_along_worst_axis_1e-16_ohm_m2": 35.1}, "structure": {"cell": {"a": 8.252, "c": 5.533}, "sites": [["Hf", "6g", 0.2398, 0, 0.25], ["Ti", "4d", "1/3", "2/3", 0], ["Sn", "6g", 0.5996, 0, 0.25]], "relaxed_in": "r²SCAN", "starting_structure": "a guess, made by putting other elements into another crystal's structure, and relaxing or resizing it with learned potentials"}, "ground_state": {"method": "r²SCAN", "program": "dft", "energy_above_hull_meV_per_atom": 0, "magnetic_order": "none"}, "notes_on_the_results": {"notes": ["The plasma frequency is 1.99 eV in the ab plane and 2.75 along c, with a root mean square of 2.27. On their own k-mesh, these sums have 0.51 states per eV and atom at the Fermi level.", "The resistivity times λ is 35.1 × 10⁻¹⁶ Ω m² in the ab plane and 21.1 along c, with a harmonic mean of 28.7."]}, "run_times": {"this_property": ["r²SCAN single point with band energies, 3 runs (16 atoms, 175 k-points): from 9 s (bands at 35 k-points) to 97 s (bands at 320 k-points) on 16 vCPUs (Intel Xeon), summing to 2.2 min.", "BoltzTraP2, band interpolation and Boltzmann transport, 2 runs (16 atoms): 3 s (9 bands, 35 irreducible k-points) and 3 s (10 bands, 70 irreducible k-points) on 4 vCPUs (AMD EPYC).", "Together these used 35 vCPU-minutes."]}}